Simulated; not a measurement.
{"material": "Fm-3m TbAs(100) on C2/c Y₂SiO₅(10-1)", "family": "metals on semiconductors and insulators", "design": {"substrate": "Y2SiO5", "film": "TbAs", "fit": 1}, "method": "One abrupt interface between two stoichiometric slabs in vacuum, at 0 K, with the film strained to the substrate. Indices are on the axes of each space group's standard setting. Each crystal was relaxed beforehand in r²SCAN+rVV10 in VASP. The learned potential PET-MAD ranked its faces and endings, and with D3 chose the arrangement, and but for magnetic metals and some other magnets set the film's thinning and inner displacements and each slab's far face, which DFT holds as they are. r²SCAN+rVV10 in our DFT code (PAW, 480 eV, dipole correction) relaxed up to 6 Å on each side of the interface, and the same atoms of each slab alone, for up to three pairs of endings. The values are those of the pair with the highest work of separation less the cost of its two cuts, which is the potential's less what the bare slabs gain in DFT. Band edges are those of the unstrained bulk crystals in HSE06, plus any spin–orbit shift from r²SCAN in VASP, lined up by the atoms' potentials in each slab's middle, and followed to the interface along any field there.", "check_against_measurements": {"summary": "The barriers were compared with published measurements on 249 pairs, whatever face was measured and with a pair's two barriers related by its measured gap, and were 0.45 eV off for electrons and 0.53 for holes (root mean square), with the largest misses on wide gaps. Their differences between two substrates under one metal beat predicting none, though for electrons only narrowly without the gaps of over 5 eV, but those between two metals on one substrate didn't: they were 0.44 eV off against 0.38, though 70% of those measured at 0.2 eV or more had the right sign. The works were compared with those of 62 pairs, mostly from liquid drops on ceramics or glass and then raised by 28% (the median by which the solid metals' calculated surface energies exceed their liquids' measured surface tensions), and were 0.76 J/m² too high on average, most of all on nitrides, SiC and diamond, and their differences were worse than predicting none (1.04 against 0.54 J/m²). The dipole is unchecked. Where two metals' barriers were calculated to differ by 0.65 eV or more, the measured difference was typically a third of that, so a ranking of metals is the calculation's, and may not hold in real contacts. The 25 electron barriers that were calculated at 0.6 eV or less, with 1.5 eV or more for holes, were 0.5 eV too low on average. About a fifth of the library was added after this comparison: most of its magnets, ordered alloys and semimetals, every crystal of over 24 atoms, and those with Pr, Nd or a noble gas. Eleven electron barriers with those metals, seven of them Cr's, were then 0.77 eV off, or 0.43 without Cr on BN, which was 2.2 eV too low. Three more were stopped unfinished.", "properties": {"electron barrier": {"bar": "missed, with an error in a change of substrate of 0.63 eV, against a bar of 0.40 and 1.31 for predicting no change", "least_change_taken_as_resolved": "0.65 eV"}, "hole barrier": {"bar": "missed, with an error in a change of substrate of 0.80 eV, against a bar of 0.40 and 1.71 for predicting no change", "least_change_taken_as_resolved": "0.8 eV"}}, "failed": {"a barrier's change between two metals on one substrate": "an error of 0.44 eV, against a bar of 0.40 and 0.38 for predicting no change", "work of separation": "an error in a change of 1.04 J/m², against a bar of 0.45 and 0.54 for predicting no change"}}, "known_limit": "Against measurements of liquid metals on crystals with a gap, this method's works of separation did worse than predicting no change. They are those of ideal, clean faces, and can be many times the measured ones, above all on diamond, SiC and nitrides. Where our DFT code holds a lanthanide's 4f shell in the core, it uses pslibrary's PAW files with an added f projector. That projector was set by agreement with VASP, so a repeat in VASP isn't wholly independent. Our DFT code often warns that a k-mesh, which is shifted off Γ, lacks the crystal's symmetry. For 107 bulk crystals with that warning, the HSE06 gaps were within 0.1 eV of VASP's. Its effect on the slabs is untested.", "warnings": ["The 4f electrons of Tb are held in the core, as for a trivalent atom, by pslibrary's PAW files with an added f projector that was set by agreement with VASP.", "Only those faces of Y₂SiO₅ that have small cells were tried, so it may have one of lower energy.", "Nothing tests how far the two crystals would react in time, or whether this interface could be grown. Other faces, endings or oxygen contents can give very different values."], "caution": "Some of these results are doubtful; see the notes after them.", "substrate": {"formula": "Y2SiO5", "space_group": "C2/c", "lattice_lengths_A": [14.412, 6.704, 10.377], "face": "(10-1)", "cells_in_the_ending": 1, "outer_planes_before_relaxing": "O₂, Y₂O₂ at 0.4 Å, Si₂O₂ at 1.2 Å, Y₂O₂ at 1.8 Å", "on_the_relaxed_bare_face": "each element's outermost atom lies at a depth of 0.0 Å for O, 0.6 Å for Y and 1.1 Å for Si", "hse06_gap_eV": 6.56, "r2scan_rvv10_gap_without_spin_orbit_coupling_eV": 5.42, "spin_orbit_coupling_included": true, "bare_ionisation_energy_eV": 7.17, "bare_electron_affinity_eV": 0.61}, "film": {"formula": "TbAs", "space_group": "Fm-3m", "lattice_lengths_A": [5.824, 5.824, 5.824], "face": "(100)", "cells_in_the_ending": 1, "outer_planes_before_relaxing": "TbAs, TbAs at 2.9 Å", "on_the_relaxed_bare_face": "each element's outermost atom lies at a depth of 0.0 Å for As and 0.2 Å for Tb", "note": "The lattice lengths are the unstrained crystal's, and the bare levels the strained film's.", "bare_work_function_eV": 3.92}, "fit": "10 cells of TbAs(100) on 2 of Y₂SiO₅(10-1), with [021] along [101], in 167.4 Å² and 336 atoms; the film is strained by +3.0% and −4.1% in the plane and +0.5% along its normal", "values": {"electron_barrier_eV": 2.35, "hole_barrier_eV": 4.21, "work_of_separation_J_per_m2": 1.0, "shortest_distance_across_A": 2.26, "interface_dipole_eV": 0.96}, "standard_errors": {"work_of_separation_J_per_m2": 0.07, "electron_barrier_eV": 0.05, "hole_barrier_eV": 0.05, "interface_dipole_eV": 0.45, "shortest_distance_across_A": 0.03}, "definitions": {"electron_barrier_eV": "The substrate's conduction edge less the Fermi level.", "hole_barrier_eV": "The Fermi level less the substrate's valence edge.", "work_of_separation_J_per_m2": "The energy to part the interface into two relaxed slabs, with the film still strained.", "shortest_distance_across_A": "The shortest distance between an atom of the substrate and one of the film.", "interface_dipole_eV": "How far joining raises the film's levels against the substrate's, from where a common vacuum level puts them.", "standard_errors": "Rough allowances for tied endings, a field in a slab, charge in r²SCAN's bands or a semimetal's gap on the k-mesh. They aren't statistical, and leave out the method's own error."}, "search": ["the learned potential PET-MAD, with D3's dispersion, relaxed 32 placings of 2 pairs of endings, and has a work of separation of 1.07 J/m² for this one", "Y₂SiO₅ ends, before relaxing and in one cell of its face, in O₂, Y₂O₂ at 0.4 Å, Si₂O₂ at 1.2 Å, Y₂O₂ at 1.8 Å", "TbAs ends, before relaxing and in one cell of its face, in TbAs, TbAs at 2.9 Å", "the potential has no spin, and was given Y in place of Tb"], "other_endings": ["in the same DFT with Y₂SiO₅ ending in O₄, Y₂ at 0.4 Å, Si₂O₂ at 1.0 Å, Y₂O₂ at 1.7 Å, which ranks 0.01 J/m² behind: electron barrier 2.24 eV, hole barrier 4.32 eV, dipole +0.05 eV and work of separation 0.86 J/m², with a bare ionisation energy of 8.18 eV for Y₂SiO₅ and Tb–O nearest across (its joined cell's furthest atom, of O, moved 1.57 Å; less sure, for a rearranged joined cell)", "another pair of endings ties with the first, in this ranking or in the potential's alone, so its values could have come first"], "bonding": "shortest distance across 2.26 Å (Tb–O, the film's atom first); contacts within 1.17 times their covalent radii and 0.7 Å of both atoms' shortest: Tb–O 5.4 per nm² at 2.26–2.60 Å, As–Y 4.2 per nm² at 2.97–3.59 Å, Tb–Y 0.6 per nm² at 4.28 Å", "structure": {"cell_A": [[0.0, 12.488, 0.0], [-13.408, 0.0, 0.0], [0.0, 0.0, 44.8]], "symbols": "O O O O Y Y Si Si O O Y Y O O O O O O O O Y Y O O Si Si Y Y O O O O O O O O Y Y Si Si O O Y Y O O O O O O O O Y Y O O Si Si Y Y O O O O O O O O Y Y Si Si O O Y Y O O O O O O O O Y Y O O Si Si Y Y O O O O O O O O Y Y Si Si O O Y Y O O O O O O O O Y Y O O Si Si Y Y O O O O O O O O Y Y Si Si O O Y Y O O O O O O O O Y Y O O Si Si Y Y O O O O O O O O Y Y Si Si O O Y Y O O O O O O O O Y Y O O Si Si Y Y O O O O O O O O Y Y Si Si O O Y Y O O O O O O O O Y Y O O Si Si Y Y O O O O O O O O Y Y Si Si O O Y Y O O O O O O O O Y Y O O Si Si Y Y O O O O Tb As Tb As Tb As Tb As Tb As Tb As Tb As Tb As Tb As Tb As Tb As Tb As Tb As Tb As Tb As Tb As Tb As Tb As Tb As Tb As Tb As Tb As Tb As Tb As Tb As Tb As Tb As Tb As Tb As Tb As Tb As Tb As Tb As Tb As Tb As Tb As Tb As Tb As Tb As Tb As", "substrate_atoms": 256, "positions_from_the_learned_potential_A": [[-0.6, 12.44, 7.05], [-2.76, 6.2, 7.05], [-5.33, 5.32, 7.49], [-4.73, 11.56, 7.48], [-2.55, 11.78, 7.63], [-0.8, 5.54, 7.64], [-3.92, 5.9, 8.12], [-6.14, 12.14, 8.12], [-0.7, 3.56, 8.24], [-2.65, 9.8, 8.24], [-4.81, 9.42, 8.75], [-5.24, 3.18, 8.75], [-3.49, 4.62, 9.06], [-13.27, 10.86, 9.06], [-4.24, 7.21, 9.06], [-5.81, 0.96, 9.06], [-2.33, 12.09, 9.77], [-1.03, 5.85, 9.77], [-3.4, 2.07, 9.89], [-6.66, 8.31, 9.89], [-1.61, 9.9, 10.17], [-1.74, 3.65, 10.17], [-6.09, 3.32, 10.68], [-3.96, 9.56, 10.68], [-2.77, 0.82, 10.72], [-0.58, 7.07, 10.72], [-4.15, 7.39, 11.35], [-5.91, 1.15, 11.35], [-1.47, 1.47, 11.48], [-1.88, 7.71, 11.48], [-6.22, 6.57, 11.85], [-3.84, 0.33, 11.84], [-3.78, 5.27, 12.08], [-6.27, 11.52, 12.08], [-1.94, 10.41, 12.49], [-1.41, 4.16, 12.49], [-5.86, 4.43, 12.56], [-4.2, 10.67, 12.56], [-0.61, 11.03, 13.23], [-2.74, 4.79, 13.23], [-4.0, 8.52, 13.3], [-6.06, 2.27, 13.3], [-1.64, 1.94, 13.78], [-1.71, 8.19, 13.78], [-6.7, 9.72, 13.97], [-3.36, 3.47, 13.97], [-0.98, 12.25, 14.22], [-2.37, 6.0, 14.22], [-5.72, 4.72, 14.81], [-4.33, 10.96, 14.81], [-0.01, 7.25, 15.06], [-3.34, 1.0, 15.06], [-5.06, 2.53, 15.25], [-4.99, 8.78, 15.25], [-2.7, 8.45, 15.73], [-0.65, 2.2, 15.73], [-6.09, 5.93, 15.8], [-3.96, 12.18, 15.8], [-0.85, 0.05, 16.47], [-2.5, 6.29, 16.47], [-4.77, 6.56, 16.55], [-5.29, 0.31, 16.55], [-2.91, 11.69, 16.95], [-0.44, 5.44, 16.95], [-0.44, 10.4, 17.15], [-2.91, 4.16, 17.15], [-5.29, 3.05, 17.55], [-4.77, 9.29, 17.55], [-2.5, 9.55, 17.62], [-0.85, 3.31, 17.62], [-3.96, 3.67, 18.3], [-6.09, 9.91, 18.3], [-0.65, 1.16, 18.37], [-2.7, 7.4, 18.37], [-4.99, 7.07, 18.85], [-5.06, 0.82, 18.85], [-3.34, 2.36, 19.04], [-0.01, 8.6, 19.04], [-4.33, 4.89, 19.29], [-5.72, 11.13, 19.29], [-2.37, 9.84, 19.88], [-0.98, 3.6, 19.88], [-3.36, 12.37, 20.13], [-6.7, 6.13, 20.13], [-1.71, 7.66, 20.32], [-1.64, 1.41, 20.32], [-6.06, 1.08, 20.8], [-4.0, 7.33, 20.8], [-2.74, 11.06, 20.87], [-0.61, 4.81, 20.87], [-4.21, 5.13, 21.5], [-5.86, 11.43, 21.54], [-1.42, 11.65, 21.65], [-1.96, 5.41, 21.6], [-6.25, 4.29, 21.98], [-3.82, 10.58, 22.0], [-3.84, 2.94, 22.37], [-6.25, 9.17, 22.07], [-1.93, 8.11, 22.54], [-1.48, 1.79, 22.57], [-5.91, 2.23, 22.74], [-4.19, 8.43, 22.65], [-0.65, 8.74, 23.32], [-2.67, 2.52, 23.41], [-4.15, 6.24, 23.4], [-6.01, 0.11, 23.56], [-1.38, 12.27, 24.02], [-1.98, 6.1, 23.87], [-6.69, 7.85, 24.41], [-3.11, 1.42, 24.57], [-1.02, 10.03, 24.19], [-2.14, 3.86, 24.13], [-5.93, 2.46, 25.03], [-3.57, 8.39, 24.79], [-11.67, 4.36, 25.18], [-3.99, 10.92, 25.58], [-5.12, 0.29, 25.57], [-4.82, 6.52, 25.55], [-2.79, 5.82, 25.82], [-0.29, 12.01, 25.82], [-6.28, 3.75, 25.99], [-3.63, 9.41, 26.06], [-0.08, 9.94, 26.23], [-2.56, 3.81, 26.28], [-4.83, 4.15, 26.74], [-5.0, 8.63, 26.79], [-2.2, 9.36, 26.86], [-0.36, 4.36, 26.62], [-7.3, 12.44, 7.05], [-9.46, 6.2, 7.05], [-12.03, 5.32, 7.49], [-11.43, 11.56, 7.48], [-9.26, 11.78, 7.63], [-7.5, 5.54, 7.64], [-10.62, 5.9, 8.12], [-12.84, 12.14, 8.12], [-7.41, 3.56, 8.24], [-9.35, 9.8, 8.24], [-11.52, 9.42, 8.75], [-11.95, 3.18, 8.75], [-10.19, 4.62, 9.06], [-6.56, 10.86, 9.06], [-10.94, 7.21, 9.06], [-12.51, 0.96, 9.06], [-9.03, 12.09, 9.77], [-7.73, 5.85, 9.77], [-10.1, 2.07, 9.89], [-13.36, 8.31, 9.89], [-8.31, 9.9, 10.17], [-8.45, 3.65, 10.17], [-12.8, 3.32, 10.68], [-10.67, 9.56, 10.68], [-9.48, 0.82, 10.72], [-7.29, 7.07, 10.72], [-10.85, 7.39, 11.35], [-12.61, 1.15, 11.35], [-8.17, 1.47, 11.48], [-8.59, 7.71, 11.48], [-12.93, 6.57, 11.85], [-10.54, 0.33, 11.84], [-10.49, 5.27, 12.08], [-12.98, 11.52, 12.08], [-8.64, 10.41, 12.49], [-8.12, 4.16, 12.49], [-12.56, 4.43, 12.56], [-10.9, 10.67, 12.56], [-7.32, 11.03, 13.23], [-9.44, 4.79, 13.23], [-10.7, 8.52, 13.3], [-12.76, 2.27, 13.3], [-8.35, 1.94, 13.78], [-8.41, 8.19, 13.78], [-13.4, 9.72, 13.97], [-10.06, 3.47, 13.97], [-7.69, 12.25, 14.22], [-9.07, 6.0, 14.22], [-12.43, 4.72, 14.81], [-11.04, 10.96, 14.81], [-6.71, 7.25, 15.06], [-10.05, 1.0, 15.06], [-11.77, 2.53, 15.25], [-11.7, 8.78, 15.25], [-9.41, 8.45, 15.73], [-7.35, 2.2, 15.73], [-12.8, 5.93, 15.8], [-10.67, 12.18, 15.8], [-7.55, 0.05, 16.47], [-9.21, 6.29, 16.47], [-11.47, 6.56, 16.55], [-11.99, 0.31, 16.55], [-9.62, 11.69, 16.95], [-7.14, 5.44, 16.95], [-7.14, 10.4, 17.15], [-9.62, 4.16, 17.15], [-11.99, 3.05, 17.55], [-11.47, 9.29, 17.55], [-9.21, 9.55, 17.62], [-7.55, 3.31, 17.62], [-10.67, 3.67, 18.3], [-12.8, 9.91, 18.3], [-7.35, 1.16, 18.37], [-9.41, 7.4, 18.37], [-11.7, 7.07, 18.85], [-11.77, 0.82, 18.85], [-10.05, 2.36, 19.04], [-6.71, 8.6, 19.04], [-11.04, 4.89, 19.29], [-12.43, 11.13, 19.29], [-9.07, 9.84, 19.88], [-7.69, 3.6, 19.88], [-10.06, 12.37, 20.13], [-13.4, 6.13, 20.13], [-8.41, 7.66, 20.32], [-8.35, 1.41, 20.32], [-12.76, 1.08, 20.8], [-10.7, 7.33, 20.8], [-9.44, 11.06, 20.87], [-7.32, 4.81, 20.87], [-10.86, 5.2, 21.56], [-12.59, 11.39, 21.51], [-8.15, 11.69, 21.67], [-8.61, 5.46, 21.67], [-12.95, 4.36, 22.01], [-10.53, 10.55, 21.95], [-10.52, 3.01, 22.29], [-12.98, 9.15, 22.18], [-8.6, 8.17, 22.68], [-8.19, 1.85, 22.67], [-12.62, 2.22, 22.65], [-10.89, 8.49, 22.63], [-7.28, 8.89, 23.28], [-9.4, 2.67, 23.4], [-10.64, 6.44, 23.51], [-12.6, 0.08, 23.4], [-8.26, 12.3, 23.94], [-8.41, 6.11, 24.14], [-0.18, 7.47, 24.28], [-9.93, 1.65, 24.58], [-7.49, 10.26, 24.09], [-8.91, 3.97, 24.19], [-13.32, 2.28, 24.8], [-11.51, 9.0, 24.84], [-6.59, 5.14, 25.17], [-10.05, 11.32, 24.73], [-11.72, 0.32, 25.46], [-11.67, 6.61, 25.4], [-9.59, 6.0, 26.18], [-6.84, 11.74, 26.48], [-12.74, 3.34, 25.87], [-10.41, 9.97, 25.58], [-7.06, 9.59, 26.2], [-9.81, 3.64, 26.26], [-11.82, 2.31, 26.79], [-11.33, 10.71, 26.74], [-9.18, 9.05, 26.0], [-7.64, 3.35, 26.84], [-9.55, 0.51, 37.6], [-12.23, 1.76, 37.75], [-12.23, 1.76, 34.81], [-9.55, 0.51, 34.78], [-9.54, 0.52, 31.83], [-8.18, 3.02, 31.92], [-12.2, 1.78, 29.0], [-9.57, 0.6, 28.85], [-5.53, 1.76, 37.6], [-8.21, 3.01, 37.75], [-8.21, 3.01, 34.81], [-5.53, 1.76, 34.78], [-5.53, 1.74, 31.88], [-4.23, 4.25, 31.95], [-8.0, 3.03, 29.06], [-5.42, 1.68, 28.92], [-1.51, 3.01, 37.6], [-4.19, 4.26, 37.75], [-4.19, 4.26, 34.81], [-1.51, 3.01, 34.78], [-1.51, 3.02, 31.88], [-0.15, 5.5, 31.8], [-4.4, 4.29, 29.1], [-1.65, 2.95, 29.01], [-8.21, 9.26, 37.6], [-10.89, 10.5, 37.75], [-10.89, 10.5, 34.81], [-8.21, 9.25, 34.78], [-8.2, 9.25, 31.85], [-6.91, 11.76, 31.89], [-10.88, 10.53, 28.92], [-8.13, 9.27, 28.95], [-4.19, 10.5, 37.6], [-6.87, 11.75, 37.75], [-6.87, 11.75, 34.81], [-4.19, 10.5, 34.78], [-4.22, 10.51, 31.94], [-2.83, 0.51, 31.98], [-6.91, 11.83, 28.84], [-4.26, 10.62, 29.16], [-0.17, 11.75, 37.6], [-2.85, 0.51, 37.75], [-2.85, 0.51, 34.81], [-0.16, 11.75, 34.78], [-0.13, 11.72, 31.88], [-12.23, 1.78, 31.89], [-2.82, 0.46, 29.2], [-0.18, 11.68, 29.02], [-6.87, 5.51, 37.6], [-9.55, 6.76, 37.75], [-9.55, 6.75, 34.81], [-6.87, 5.51, 34.78], [-6.91, 5.55, 31.89], [-5.52, 8.02, 31.95], [-9.43, 6.74, 28.32], [-6.87, 5.67, 29.02], [-2.85, 6.76, 37.6], [-5.53, 8.01, 37.75], [-5.53, 8.0, 34.81], [-2.85, 6.75, 34.78], [-2.85, 6.74, 31.89], [-1.49, 9.22, 31.93], [-5.42, 8.08, 29.08], [-2.89, 6.65, 29.02], [-12.23, 8.01, 37.6], [-1.5, 9.25, 37.75], [-1.5, 9.25, 34.81], [-12.23, 8.0, 34.78], [-12.21, 7.98, 31.85], [-10.89, 10.48, 31.85], [-1.75, 9.22, 29.06], [-12.31, 7.91, 28.31], [-10.89, 4.26, 37.6], [-0.16, 5.51, 37.75], [-0.16, 5.51, 34.81], [-10.89, 4.26, 34.78], [-10.86, 4.29, 31.84], [-9.58, 6.79, 31.85], [-0.24, 5.4, 28.82], [-10.76, 4.32, 28.98]], "relaxed_positions_A": [[-0.6, 12.44, 7.05], [-2.76, 6.2, 7.05], [-5.33, 5.32, 7.49], [-4.73, 11.56, 7.48], [-2.55, 11.78, 7.63], [-0.8, 5.54, 7.64], [-3.92, 5.9, 8.12], [-6.14, 12.14, 8.12], [-0.7, 3.56, 8.24], [-2.65, 9.8, 8.24], [-4.81, 9.42, 8.75], [-5.24, 3.18, 8.75], [-3.49, 4.62, 9.06], [-13.27, 10.86, 9.06], [-4.24, 7.21, 9.06], [-5.81, 0.96, 9.06], [-2.33, 12.09, 9.77], [-1.03, 5.85, 9.77], [-3.4, 2.07, 9.89], [-6.66, 8.31, 9.89], [-1.61, 9.9, 10.17], [-1.74, 3.65, 10.17], [-6.09, 3.32, 10.68], [-3.96, 9.56, 10.68], [-2.77, 0.82, 10.72], [-0.58, 7.07, 10.72], [-4.15, 7.39, 11.35], [-5.91, 1.15, 11.35], [-1.47, 1.47, 11.48], [-1.88, 7.71, 11.48], [-6.22, 6.57, 11.85], [-3.84, 0.33, 11.84], [-3.78, 5.27, 12.08], [-6.27, 11.52, 12.08], [-1.94, 10.41, 12.49], [-1.41, 4.16, 12.49], [-5.86, 4.43, 12.56], [-4.2, 10.67, 12.56], [-0.61, 11.03, 13.23], [-2.74, 4.79, 13.23], [-4.0, 8.52, 13.3], [-6.06, 2.27, 13.3], [-1.64, 1.94, 13.78], [-1.71, 8.19, 13.78], [-6.7, 9.72, 13.97], [-3.36, 3.47, 13.97], [-0.98, 12.25, 14.22], [-2.37, 6.0, 14.22], [-5.72, 4.72, 14.81], [-4.33, 10.96, 14.81], [-0.01, 7.25, 15.06], [-3.34, 1.0, 15.06], [-5.06, 2.53, 15.25], [-4.99, 8.78, 15.25], [-2.7, 8.45, 15.73], [-0.65, 2.2, 15.73], [-6.09, 5.93, 15.8], [-3.96, 12.18, 15.8], [-0.85, 0.05, 16.47], [-2.5, 6.29, 16.47], [-4.77, 6.56, 16.55], [-5.29, 0.31, 16.55], [-2.91, 11.69, 16.95], [-0.44, 5.44, 16.95], [-0.44, 10.4, 17.15], [-2.91, 4.16, 17.15], [-5.29, 3.05, 17.55], [-4.77, 9.29, 17.55], [-2.5, 9.55, 17.62], [-0.85, 3.31, 17.62], [-3.96, 3.67, 18.3], [-6.09, 9.91, 18.3], [-0.65, 1.16, 18.37], [-2.7, 7.4, 18.37], [-4.99, 7.07, 18.85], [-5.06, 0.82, 18.85], [-3.34, 2.36, 19.04], [-0.01, 8.6, 19.04], [-4.33, 4.89, 19.29], [-5.72, 11.13, 19.29], [-2.37, 9.84, 19.88], [-0.98, 3.6, 19.88], [-3.36, 12.37, 20.13], [-6.7, 6.13, 20.13], [-1.71, 7.66, 20.32], [-1.64, 1.41, 20.32], [-6.06, 1.08, 20.8], [-4.0, 7.33, 20.8], [-2.74, 11.06, 20.87], [-0.61, 4.81, 20.87], [-4.2, 5.13, 21.51], [-5.88, 11.43, 21.57], [-1.41, 11.66, 21.64], [-1.96, 5.42, 21.59], [-6.24, 4.29, 21.97], [-3.83, 10.57, 21.99], [-3.82, 2.93, 22.33], [-6.27, 9.14, 22.01], [-1.95, 8.12, 22.52], [-1.46, 1.8, 22.55], [-5.9, 2.23, 22.74], [-4.21, 8.43, 22.65], [-0.66, 8.76, 23.29], [-2.65, 2.54, 23.38], [-4.17, 6.24, 23.39], [-5.96, 0.12, 23.53], [-1.36, 12.31, 24.01], [-2.0, 6.13, 23.89], [-6.68, 7.86, 24.38], [-3.09, 1.46, 24.56], [-1.02, 10.06, 24.16], [-2.14, 3.89, 24.09], [-5.96, 2.46, 25.0], [-3.54, 8.35, 24.77], [-11.68, 4.35, 25.13], [-4.07, 10.87, 25.53], [-5.1, 0.31, 25.57], [-4.84, 6.52, 25.56], [-2.82, 5.8, 25.81], [-0.29, 12.02, 25.8], [-6.3, 3.75, 25.96], [-3.65, 9.38, 26.03], [-0.09, 9.94, 26.2], [-2.59, 3.78, 26.24], [-4.84, 4.14, 26.7], [-5.0, 8.61, 26.76], [-2.21, 9.39, 26.82], [-0.39, 4.39, 26.56], [-7.3, 12.44, 7.05], [-9.46, 6.2, 7.05], [-12.03, 5.32, 7.49], [-11.43, 11.56, 7.48], [-9.26, 11.78, 7.63], [-7.5, 5.54, 7.64], [-10.62, 5.9, 8.12], [-12.84, 12.14, 8.12], [-7.41, 3.56, 8.24], [-9.35, 9.8, 8.24], [-11.52, 9.42, 8.75], [-11.95, 3.18, 8.75], [-10.19, 4.62, 9.06], [-6.56, 10.86, 9.06], [-10.94, 7.21, 9.06], [-12.51, 0.96, 9.06], [-9.03, 12.09, 9.77], [-7.73, 5.85, 9.77], [-10.1, 2.07, 9.89], [-13.36, 8.31, 9.89], [-8.31, 9.9, 10.17], [-8.45, 3.65, 10.17], [-12.8, 3.32, 10.68], [-10.67, 9.56, 10.68], [-9.48, 0.82, 10.72], [-7.29, 7.07, 10.72], [-10.85, 7.39, 11.35], [-12.61, 1.15, 11.35], [-8.17, 1.47, 11.48], [-8.59, 7.71, 11.48], [-12.93, 6.57, 11.85], [-10.54, 0.33, 11.84], [-10.49, 5.27, 12.08], [-12.98, 11.52, 12.08], [-8.64, 10.41, 12.49], [-8.12, 4.16, 12.49], [-12.56, 4.43, 12.56], [-10.9, 10.67, 12.56], [-7.32, 11.03, 13.23], [-9.44, 4.79, 13.23], [-10.7, 8.52, 13.3], [-12.76, 2.27, 13.3], [-8.35, 1.94, 13.78], [-8.41, 8.19, 13.78], [-13.4, 9.72, 13.97], [-10.06, 3.47, 13.97], [-7.69, 12.25, 14.22], [-9.07, 6.0, 14.22], [-12.43, 4.72, 14.81], [-11.04, 10.96, 14.81], [-6.71, 7.25, 15.06], [-10.05, 1.0, 15.06], [-11.77, 2.53, 15.25], [-11.7, 8.78, 15.25], [-9.41, 8.45, 15.73], [-7.35, 2.2, 15.73], [-12.8, 5.93, 15.8], [-10.67, 12.18, 15.8], [-7.55, 0.05, 16.47], [-9.21, 6.29, 16.47], [-11.47, 6.56, 16.55], [-11.99, 0.31, 16.55], [-9.62, 11.69, 16.95], [-7.14, 5.44, 16.95], [-7.14, 10.4, 17.15], [-9.62, 4.16, 17.15], [-11.99, 3.05, 17.55], [-11.47, 9.29, 17.55], [-9.21, 9.55, 17.62], [-7.55, 3.31, 17.62], [-10.67, 3.67, 18.3], [-12.8, 9.91, 18.3], [-7.35, 1.16, 18.37], [-9.41, 7.4, 18.37], [-11.7, 7.07, 18.85], [-11.77, 0.82, 18.85], [-10.05, 2.36, 19.04], [-6.71, 8.6, 19.04], [-11.04, 4.89, 19.29], [-12.43, 11.13, 19.29], [-9.07, 9.84, 19.88], [-7.69, 3.6, 19.88], [-10.06, 12.37, 20.13], [-13.4, 6.13, 20.13], [-8.41, 7.66, 20.32], [-8.35, 1.41, 20.32], [-12.76, 1.08, 20.8], [-10.7, 7.33, 20.8], [-9.44, 11.06, 20.87], [-7.32, 4.81, 20.87], [-10.85, 5.2, 21.59], [-12.58, 11.4, 21.52], [-8.15, 11.7, 21.67], [-8.61, 5.47, 21.64], [-12.94, 4.35, 22.0], [-10.55, 10.53, 21.93], [-10.49, 2.99, 22.25], [-12.99, 9.15, 22.14], [-8.62, 8.17, 22.67], [-8.17, 1.84, 22.68], [-12.59, 2.22, 22.66], [-10.91, 8.49, 22.63], [-7.28, 8.89, 23.24], [-9.39, 2.67, 23.38], [-10.66, 6.44, 23.51], [-12.59, 0.08, 23.39], [-8.19, 12.33, 24.09], [-8.42, 6.13, 24.18], [-0.18, 7.49, 24.26], [-9.95, 1.68, 24.57], [-7.47, 10.28, 24.01], [-8.92, 4.0, 24.16], [-13.35, 2.28, 24.78], [-11.5, 9.0, 24.83], [-6.6, 5.15, 25.14], [-10.04, 11.34, 24.7], [-11.71, 0.33, 25.48], [-11.69, 6.59, 25.41], [-9.62, 6.02, 26.16], [-6.95, 11.83, 26.27], [-12.77, 3.35, 25.83], [-10.39, 9.99, 25.55], [-7.02, 9.65, 26.14], [-9.82, 3.65, 26.23], [-11.85, 2.33, 26.77], [-11.33, 10.72, 26.7], [-9.14, 9.07, 25.92], [-7.66, 3.36, 26.8], [-9.57, 0.54, 37.59], [-12.25, 1.78, 37.74], [-12.25, 1.78, 34.8], [-9.57, 0.53, 34.77], [-9.57, 0.54, 31.83], [-8.21, 3.04, 31.9], [-12.21, 1.81, 28.99], [-9.58, 0.6, 28.8], [-5.55, 1.79, 37.59], [-8.23, 3.03, 37.74], [-8.23, 3.03, 34.8], [-5.55, 1.78, 34.77], [-5.56, 1.77, 31.88], [-4.24, 4.27, 31.93], [-8.04, 3.04, 29.04], [-5.44, 1.7, 28.85], [-1.53, 3.03, 37.59], [-4.21, 4.28, 37.74], [-4.21, 4.28, 34.8], [-1.52, 3.03, 34.77], [-1.52, 3.04, 31.88], [-0.17, 5.52, 31.77], [-4.37, 4.31, 29.09], [-1.65, 2.96, 28.96], [-8.23, 9.28, 37.59], [-10.91, 10.52, 37.74], [-10.91, 10.52, 34.8], [-8.23, 9.27, 34.77], [-8.23, 9.27, 31.83], [-6.92, 11.79, 31.86], [-10.92, 10.53, 28.91], [-8.15, 9.3, 28.89], [-4.21, 10.53, 37.59], [-6.89, 11.77, 37.74], [-6.89, 11.77, 34.8], [-4.21, 10.52, 34.77], [-4.24, 10.52, 31.92], [-2.85, 0.53, 31.95], [-6.94, 11.85, 28.87], [-4.28, 10.63, 29.08], [-0.19, 11.78, 37.59], [-2.86, 0.53, 37.74], [-2.86, 0.53, 34.8], [-0.18, 11.77, 34.77], [-0.15, 11.74, 31.87], [-12.25, 1.8, 31.89], [-2.84, 0.49, 29.2], [-0.2, 11.71, 28.97], [-6.89, 5.53, 37.59], [-9.57, 6.78, 37.74], [-9.57, 6.78, 34.8], [-6.89, 5.53, 34.77], [-6.92, 5.57, 31.87], [-5.55, 8.04, 31.93], [-9.46, 6.77, 28.36], [-6.87, 5.67, 28.95], [-2.87, 6.78, 37.59], [-5.55, 8.03, 37.74], [-5.55, 8.03, 34.8], [-2.87, 6.78, 34.77], [-2.87, 6.76, 31.88], [-1.51, 9.25, 31.92], [-5.47, 8.1, 29.06], [-2.91, 6.69, 28.99], [-12.25, 8.03, 37.59], [-1.52, 9.28, 37.74], [-1.52, 9.27, 34.8], [-12.25, 8.03, 34.77], [-12.23, 8.0, 31.86], [-10.91, 10.5, 31.84], [-1.73, 9.24, 29.04], [-12.33, 7.94, 28.3], [-10.91, 4.28, 37.59], [-0.18, 5.53, 37.74], [-0.18, 5.53, 34.8], [-10.91, 4.28, 34.77], [-10.89, 4.31, 31.83], [-9.59, 6.81, 31.81], [-0.27, 5.44, 28.79], [-10.79, 4.33, 28.95]], "largest_force_eV_per_A": 0.069}, "notes_on_the_results": {"warnings": ["TbAs has few states at its Fermi level, which its faces, strain or doping can therefore move, and it's calculated without spin–orbit coupling.", "The joined cell has rearranged, moving an atom of O in Y₂SiO₅ by 2.0 Å, and another search could end elsewhere."]}, "run_times": ["structure search with the learned potential PET-MAD and D3 (336 atoms): 1,229 s on 16 vCPUs (Intel Xeon).", "r²SCAN+rVV10 potentials and edges of a bulk crystal in our DFT code (32 atoms): 22 s on 16 vCPUs (Intel Xeon).", "HSE06 band edges of a bulk crystal in our DFT code (32 atoms): 7 s on 60 vCPUs (AMD EPYC).", "r²SCAN+rVV10 relaxation of a slab in our DFT code, 5 runs (80 to 336 atoms): 26 to 2,369 s each on 16 vCPUs (AMD EPYC).", "r²SCAN+rVV10 single point of a slab in our DFT code, 2 runs (336 atoms): 450 to 521 s each on 60 vCPUs (AMD EPYC, Intel Xeon).", "r²SCAN+rVV10 single point of a slab in our DFT code, 3 runs (80 to 256 atoms): 29 to 433 s each on 16 vCPUs (AMD EPYC)."]}